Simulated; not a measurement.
{"property": "segregation of a dopant, solute or vacancy to a planar fault", "host": "SiC", "host_structure": "zinc-blende", "fault": "extrinsic stacking fault on (1 1 1)", "guest": "Pb on a site of Si, neutral", "series": ["Guests on sites of Si at the extrinsic stacking fault on (1 1 1) in zinc-blende SiC"], "definition": "A segregation energy is that of the cell with the guest at a site, less that with it at the reference, 11.6 Å from the fault's middle. A negative one means that the fault binds the guest. The record is for this charge alone, which needn't be the stable one.", "method": "r²SCAN, with plane waves and PAW, in a fixed periodic cell of 240 sites, in which the faults lie 25 Å apart and the guest 10.7 Å from its images. The learned potential PET-MAD, which knows no charge, relaxed 24 starts, with the guest or its neighbours pushed off each site. r²SCAN relaxed every atom, from each ideal site, shaken and without symmetry. The plane waves faded out smoothly about a cutoff of 390 eV, with Gaussian smearing of 0.01 eV, and energies are taken to zero width. The k-mesh was 2×2×1, shifted off Γ. The DFT code's search for lower electronic states ran on each final structure, and included magnetic ones. HSE06 and PBEsol repeated the main sites as single points on r²SCAN's structures, at 390 and 390 eV. The structures were scaled by 1.000 for PBEsol, which brings the pure host to that functional's own volume. There is no spin–orbit coupling, and no vibration or temperature. Neighbours are listed out to 2.30 Å, or to 1.22 times the nearest one's distance if that is more.", "known_errors": "No segregation energy has been checked against a measurement. Wider or longer cells moved ten guests' energies by 0.003 eV (3%) on average, and at most by 0.019. A search with about three times the starts, and harder shakes, changed one of 32 cases drawn at random by over 0.01 eV: an interstitial H, by 0.08. None of those guests had a lone pair.", "segregation_energy_on_the_site_nearest_the_fault's_middle_eV": {"r2SCAN": 0.047, "HSE06": 0.051, "PBEsol": 0.056}, "agreement": "The methods agree on the sign. They span 0.009, or 18% of their mean size.", "lowest_site_near_the_fault": {"height_ang": -3.47, "segregation_energy_eV": {"r2SCAN": -0.049, "HSE06": -0.045, "PBEsol": -0.042}}, "sites": [{"height_ang": -0.95, "segregation_energy_eV": {"r2SCAN": 0.047, "HSE06": 0.051, "PBEsol": 0.056}, "r2SCAN": {"without_the_guest": {"stacking": "cubic", "neighbours_ang": "4 C at 1.885", "bader_charge_e": 2.9}, "neighbours_ang": "1 C at 2.147, 3 C at 2.153", "move_off_the_site_ang": 0.02, "bader_charge_e": 1.2, "gap_on_a_mesh_that_misses_the_band_edges_eV": 2.22}}, {"height_ang": 1.57, "segregation_energy_eV": {"r2SCAN": -0.046, "HSE06": -0.043, "PBEsol": -0.038}, "r2SCAN": {"without_the_guest": {"stacking": "hexagonal", "neighbours_ang": "3 C at 1.888, 1 C at 1.893", "bader_charge_e": 2.88}, "neighbours_ang": "4 C at 2.153", "move_off_the_site_ang": 0.01, "bader_charge_e": 1.16, "gap_on_a_mesh_that_misses_the_band_edges_eV": 2.2}}, {"height_ang": -3.47, "segregation_energy_eV": {"r2SCAN": -0.049, "HSE06": -0.045, "PBEsol": -0.042}, "r2SCAN": {"without_the_guest": {"stacking": "hexagonal", "neighbours_ang": "3 C at 1.888, 1 C at 1.893", "bader_charge_e": 2.88}, "neighbours_ang": "4 C at 2.153", "move_off_the_site_ang": 0.0, "bader_charge_e": 1.16, "gap_on_a_mesh_that_misses_the_band_edges_eV": 2.25}}, {"height_ang": 4.09, "segregation_energy_eV": {"r2SCAN": 0.038}, "r2SCAN": {"without_the_guest": {"stacking": "cubic", "neighbours_ang": "4 C at 1.885", "bader_charge_e": 2.9}, "neighbours_ang": "1 C at 2.148, 3 C at 2.153", "move_off_the_site_ang": 0.03, "bader_charge_e": 1.2, "gap_on_a_mesh_that_misses_the_band_edges_eV": 2.18}}, {"height_ang": -11.01, "segregation_energy_eV": {"r2SCAN": 0.0}, "r2SCAN": {"without_the_guest": {"stacking": "cubic", "neighbours_ang": "4 C at 1.886", "bader_charge_e": 2.89}, "neighbours_ang": "3 C at 2.150, 1 C at 2.155", "move_off_the_site_ang": 0.0, "bader_charge_e": 1.16, "gap_on_a_mesh_that_misses_the_band_edges_eV": 2.28}}, {"height_ang": 11.64, "role": "the reference", "stands_at_eV": 0.0, "r2SCAN": {"without_the_guest": {"stacking": "cubic", "neighbours_ang": "4 C at 1.886", "bader_charge_e": 2.89}, "neighbours_ang": "3 C at 2.150, 1 C at 2.155", "move_off_the_site_ang": 0.0, "bader_charge_e": 1.16, "gap_on_a_mesh_that_misses_the_band_edges_eV": 2.26}}], "change_in_the_fault's_energy_for_each_percent_of_those_sites_mJ_per_m2": {"about": "It's an estimate for dilute guests spread at random, with no segregation. One part sums the energies on the 4 atomic planes of Si nearest the fault, and is uncertain by about 0.4, from the reference alone. The other is from the fault's own stress, as each per cent changes the lattice by +0.2%, taken as alike along all axes.", "r2SCAN": 2.1, "its_parts": {"from_the_sites": -0.2, "from_the_lattice": 2.3}}, "relaxation_volume_at_the_reference_from_the_cell's_pressure_r2SCAN_ang3": 12.4, "clean_fault_r2SCAN": {"energy_mJ_per_m2": -1.5, "expansion_along_the_normal_ang": 0.015, "volume_for_each_site_ang3": 10.34}, "perfect_crystal_r2SCAN": {"space_group": "F-43m (216)", "unstrained_cell_to_which_the_indices_refer": {"a_ang": 4.356, "b_ang": 4.356, "c_ang": 4.356, "alpha": 90.0, "beta": 90.0, "gamma": 90.0}, "bulk_modulus_at_fixed_shape_and_sites_GPa": 227, "unstrained_gap_eV": 1.72}, "structures_r2SCAN": {"about": "The atoms are those nearest the guest, in Å from it, with z along the fault's normal.", "cell_ang": [[9.241, -5.336, 0.0], [0.0, 10.671, 0.0], [0.0, 0.0, 25.167]], "at_a_height_of_-0.95_ang": ["Pb 0.000 0.000 0.000", "C 0.000 0.000 2.147", "C -1.752 -1.011 -0.736", "C 1.752 -1.012 -0.736", "C 0.000 2.023 -0.736", "Si 1.564 0.903 2.564", "Si 1.558 2.721 -0.029", "Si 3.136 -0.011 -0.029", "Si -1.578 -2.710 -0.029", "Si 0.000 -1.806 2.563", "Si 1.578 -2.710 -0.029", "Si -3.136 -0.011 -0.029", "Si -1.564 0.903 2.563", "Si -1.558 2.721 -0.029", "C 0.000 0.000 -3.151", "Si -1.579 -0.912 -2.585", "Si 1.579 -0.912 -2.585", "Si 0.000 1.824 -2.585"], "at_the_reference": ["Pb 0.000 0.000 0.000", "C 1.754 1.012 -0.722", "C 0.000 -2.025 -0.722", "C -1.754 1.013 -0.722", "C 0.000 0.000 2.155", "Si 1.580 2.710 -0.010", "Si 3.137 0.013 -0.010", "Si -1.557 -2.723 -0.010", "Si 1.557 -2.723 -0.010", "Si -3.137 0.013 -0.010", "Si -1.579 2.710 -0.010", "Si -1.562 -0.902 2.575", "Si 1.562 -0.902 2.575", "Si 0.000 1.804 2.575", "Si 1.579 0.912 -2.565", "Si 0.000 -1.823 -2.565", "Si -1.579 0.912 -2.565"]}, "run_times": ["r²SCAN relaxation of the perfect crystal, in the DFT code (2 atoms): 8 s on 8 vCPUs (AMD EPYC).", "r²SCAN relaxation of a fault, with single points of it and of the perfect crystal, in the DFT code (20 atoms): 52 s on 16 vCPUs (Intel Xeon 6975P-C).", "a search of a guest's sites and forms on the learned potential PET-MAD (240 atoms): 228 s on 16 vCPUs (AMD EPYC).", "r²SCAN runs of the wide cell without a guest, in the DFT code, 2 runs (240 atoms): 16 to 117 s each on 16 vCPUs (AMD EPYC 9755).", "r²SCAN relaxation and single point of a guest at one site, in the DFT code, 6 runs (240 atoms): 141 to 258 s each on 16 vCPUs (AMD EPYC, Intel Xeon).", "HSE06 single points on r²SCAN's structures, in the DFT code (240 atoms): 1,241 s on 32 vCPUs (AMD EPYC 9755).", "PBEsol search for the perfect crystal's volume, in the DFT code (2 atoms): 3 s on 8 vCPUs (AMD EPYC).", "PBEsol single points on r²SCAN's structures, in the DFT code, 4 runs (240 atoms): 61 to 95 s each on 16 vCPUs (AMD EPYC, Intel Xeon)."]}